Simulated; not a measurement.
{"material": "Fd-3m ZrW₂(111) on Fddd Ag₂SeO₄(001)", "family": "metals on semiconductors and insulators", "design": {"substrate": "Ag2SeO4", "film": "ZrW2", "fit": 1}, "method": "One abrupt interface between two stoichiometric slabs in vacuum, at 0 K, with the film strained to the substrate. Indices are on the axes of each space group's standard setting. Each crystal was relaxed beforehand in r²SCAN+rVV10 in VASP. The learned potential PET-MAD ranked its faces and endings, and with D3 chose the arrangement, and but for magnetic metals and some other magnets set the film's thinning and inner displacements and each slab's far face, which DFT holds as they are. r²SCAN+rVV10 in our DFT code (PAW, 480 eV, dipole correction) relaxed up to 6 Å on each side of the interface, and the same atoms of each slab alone, for up to three pairs of endings. The values are those of the pair with the highest work of separation less the cost of its two cuts, which is the potential's less what the bare slabs gain in DFT. Band edges are those of the unstrained bulk crystals in HSE06, plus any spin–orbit shift from r²SCAN in VASP, lined up by the atoms' potentials in each slab's middle, and followed to the interface along any field there.", "check_against_measurements": {"summary": "The barriers were compared with published measurements on 249 pairs, whatever face was measured and with a pair's two barriers related by its measured gap, and were 0.45 eV off for electrons and 0.53 for holes (root mean square), with the largest misses on wide gaps. Their differences between two substrates under one metal beat predicting none, though for electrons only narrowly without the gaps of over 5 eV, but those between two metals on one substrate didn't: they were 0.44 eV off against 0.38, though 70% of those measured at 0.2 eV or more had the right sign. The works were compared with those of 62 pairs, mostly from liquid drops on ceramics or glass and then raised by 28% (the median by which the solid metals' calculated surface energies exceed their liquids' measured surface tensions), and were 0.76 J/m² too high on average, most of all on nitrides, SiC and diamond, and their differences were worse than predicting none (1.04 against 0.54 J/m²). The dipole is unchecked. Where two metals' barriers were calculated to differ by 0.65 eV or more, the measured difference was typically a third of that, so a ranking of metals is the calculation's, and may not hold in real contacts. The 25 electron barriers that were calculated at 0.6 eV or less, with 1.5 eV or more for holes, were 0.5 eV too low on average. About a fifth of the library was added after this comparison: most of its magnets, ordered alloys and semimetals, every crystal of over 24 atoms, and those with Pr, Nd or a noble gas. Eleven electron barriers with those metals, seven of them Cr's, were then 0.77 eV off, or 0.43 without Cr on BN, which was 2.2 eV too low. Three more were stopped unfinished.", "properties": {"electron barrier": {"bar": "missed, with an error in a change of substrate of 0.63 eV, against a bar of 0.40 and 1.31 for predicting no change", "least_change_taken_as_resolved": "0.65 eV"}, "hole barrier": {"bar": "missed, with an error in a change of substrate of 0.80 eV, against a bar of 0.40 and 1.71 for predicting no change", "least_change_taken_as_resolved": "0.8 eV"}}, "failed": {"a barrier's change between two metals on one substrate": "an error of 0.44 eV, against a bar of 0.40 and 0.38 for predicting no change", "work of separation": "an error in a change of 1.04 J/m², against a bar of 0.45 and 0.54 for predicting no change"}}, "known_limit": "Against measurements of liquid metals on crystals with a gap, this method's works of separation did worse than predicting no change. They are those of ideal, clean faces, and can be many times the measured ones, above all on diamond, SiC and nitrides. Our DFT code often warns that a k-mesh, which is shifted off Γ, lacks the crystal's symmetry. For 107 bulk crystals with that warning, the HSE06 gaps were within 0.1 eV of VASP's. Its effect on the slabs is untested.", "warnings": ["Nothing tests how far the two crystals would react in time, or whether this interface could be grown. Other faces, endings or oxygen contents can give very different values."], "caution": "Some of these results are doubtful; see the notes after them.", "substrate": {"formula": "Ag2SeO4", "space_group": "Fddd", "lattice_lengths_A": [5.957, 10.39, 12.924], "face": "(001)", "cells_in_the_ending": 1, "outer_planes_before_relaxing": "O₂, Ag₂Se at 1.0 Å, O₂ at 1.9 Å", "on_the_relaxed_bare_face": "each element's outermost atom lies at a depth of 0.0 Å for O, 0.9 Å for Se and 1.0 Å for Ag", "hse06_gap_eV": 2.03, "r2scan_rvv10_gap_without_spin_orbit_coupling_eV": 0.72, "spin_orbit_coupling_included": true, "bare_ionisation_energy_eV": 7.26, "bare_electron_affinity_eV": 5.22}, "film": {"formula": "ZrW2", "space_group": "Fd-3m", "lattice_lengths_A": [7.607, 7.607, 7.607], "face": "(111)", "cells_in_the_ending": 1, "outer_planes_before_relaxing": "Zr, W at 0.5 Å, Zr at 1.1 Å, W₃ at 2.7 Å", "on_the_relaxed_bare_face": "each element's outermost atom lies at a depth of 0.0 Å for Zr and 0.5 Å for W", "note": "The lattice lengths are the unstrained crystal's, and the bare levels the strained film's.", "bare_work_function_eV": 3.73}, "fit": "4 cells of ZrW₂(111) on 3 of Ag₂SeO₄(001), with [1-10] along [310], in 92.8 Å² and 219 atoms; the film is strained by −3.4% and −4.1% in the plane and +2.7% along its normal", "values": {"electron_barrier_eV": 0.35, "hole_barrier_eV": 1.68, "work_of_separation_J_per_m2": 6.39, "shortest_distance_across_A": 1.91, "interface_dipole_eV": -1.84}, "standard_errors": {"electron_barrier_eV": 0.2, "hole_barrier_eV": 0.2, "interface_dipole_eV": 0.2}, "definitions": {"electron_barrier_eV": "The substrate's conduction edge less the Fermi level.", "hole_barrier_eV": "The Fermi level less the substrate's valence edge.", "work_of_separation_J_per_m2": "The energy to part the interface into two relaxed slabs, with the film still strained.", "shortest_distance_across_A": "The shortest distance between an atom of the substrate and one of the film.", "interface_dipole_eV": "How far joining raises the film's levels against the substrate's, from where a common vacuum level puts them.", "standard_errors": "Rough allowances for tied endings, a field in a slab, charge in r²SCAN's bands or a semimetal's gap on the k-mesh. They aren't statistical, and leave out the method's own error."}, "search": ["the learned potential PET-MAD, with D3's dispersion, relaxed 30 placings of 3 pairs of endings, and has a work of separation of 5.68 J/m² for this one", "Ag₂SeO₄ ends, before relaxing and in one cell of its face, in O₂, Ag₂Se at 1.0 Å, O₂ at 1.9 Å", "ZrW₂ ends, before relaxing and in one cell of its face, in Zr, W at 0.5 Å, Zr at 1.1 Å, W₃ at 2.7 Å"], "other_endings": [], "bonding": "shortest distance across 1.91 Å (W–O, the film's atom first); contacts within 1.17 times their covalent radii and 0.7 Å of both atoms' shortest: W–O 8.6 per nm² at 1.91–2.22 Å, Zr–O 18.3 per nm² at 1.96–2.27 Å, W–Se 2.2 per nm² at 2.54–2.58 Å, Zr–Se 1.1 per nm² at 2.78 Å", "structure": {"cell_A": [[-8.936, -5.195, 0.0], [8.936, -5.195, 0.0], [0.0, 0.0, 48.0]], "symbols": "O O Ag Ag Se O O O O Ag Ag Se O O O O Ag Ag Se O O O O Ag Ag Se O O O O Ag Ag Se O O O O Ag Ag Se O O O O Ag Ag Se O O O O Ag Ag Se O O O O Ag Ag Se O O O O Ag Ag Se O O O O Ag Ag Se O O O O Ag Ag Se O O O O Ag Ag Se O O O O Ag Ag Se O O O O Ag Ag Se O O O O Ag Ag Se O O O O Ag Ag Se O O O O Ag Ag Se O O O O Ag Ag Se O O O O Ag Ag Se O O O O Ag Ag Se O O W W W Zr W Zr W W W Zr W Zr W W W Zr W Zr W W W Zr W Zr W W W Zr W Zr W W W Zr W Zr W W W Zr W Zr W W W Zr W Zr W W W Zr W Zr W W W Zr W Zr W W W Zr W Zr W W W Zr W Zr", "substrate_atoms": 147, "positions_from_the_learned_potential_A": [[-0.94, -1.01, 6.79], [-2.04, -4.16, 6.79], [-2.9, -1.85, 7.78], [-0.07, -3.32, 7.78], [-2.98, -5.19, 7.68], [2.0, -4.21, 8.63], [3.96, -6.17, 8.63], [-0.55, -3.58, 10.11], [-2.44, -1.61, 10.11], [4.42, -5.93, 10.97], [1.54, -4.46, 10.98], [-1.49, -2.6, 11.05], [-0.55, -1.6, 11.99], [-2.43, -3.59, 11.99], [5.02, -6.19, 13.31], [0.94, -4.2, 13.31], [-0.0, -1.89, 14.27], [-2.98, -3.3, 14.27], [-0.0, -5.2, 14.27], [-0.94, -4.2, 15.23], [6.89, -6.19, 15.23], [-3.53, -3.59, 16.54], [0.55, -1.6, 16.54], [7.45, -5.9, 17.5], [-1.49, -4.49, 17.5], [-4.47, -2.6, 17.5], [5.4, -6.8, 18.46], [0.55, -3.59, 18.46], [-0.94, -0.99, 19.78], [-2.04, -4.2, 19.78], [-2.98, -1.89, 20.73], [0.0, -3.3, 20.73], [-2.98, -5.2, 20.73], [2.04, -4.2, 21.69], [3.91, -6.19, 21.69], [-0.55, -3.59, 23.01], [-2.43, -1.6, 23.01], [4.66, -5.89, 23.97], [1.42, -4.33, 23.98], [-1.47, -2.57, 23.96], [-0.49, -1.6, 24.86], [-2.46, -3.58, 24.82], [6.01, -6.7, 26.49], [0.04, -3.75, 27.29], [1.84, -2.36, 27.82], [-2.58, -3.76, 27.2], [0.57, -5.18, 26.32], [-0.36, -5.72, 29.11], [-0.26, -1.19, 29.07], [-3.92, -6.21, 6.79], [3.92, -4.16, 6.79], [3.05, -1.85, 7.78], [-3.05, -8.52, 7.78], [2.98, -5.19, 7.68], [-0.98, -9.4, 8.63], [0.98, -0.97, 8.63], [5.41, -3.58, 10.11], [-5.42, -6.8, 10.11], [-7.5, -5.93, 10.97], [7.49, -4.46, 10.98], [-4.47, -7.79, 11.05], [-3.53, -6.8, 11.99], [3.53, -3.59, 11.99], [-6.89, -6.19, 13.31], [6.89, -4.2, 13.31], [-2.98, -7.09, 14.27], [2.98, -3.3, 14.27], [5.96, -5.2, 14.27], [5.02, -4.2, 15.23], [-5.02, -6.19, 15.23], [2.43, -3.59, 16.54], [-2.43, -6.8, 16.54], [-4.47, -5.9, 17.5], [4.47, -4.49, 17.5], [1.49, -2.6, 17.5], [2.43, -1.6, 18.46], [-2.43, -8.79, 18.46], [-3.91, -6.19, 19.78], [3.91, -4.2, 19.78], [2.98, -1.89, 20.73], [-2.98, -8.5, 20.73], [2.98, -5.2, 20.73], [-0.94, -9.4, 21.69], [0.94, -0.99, 21.69], [5.4, -3.59, 23.01], [-5.4, -6.8, 23.01], [-7.4, -5.88, 24.06], [7.58, -4.47, 24.06], [4.42, -2.65, 23.96], [-3.65, -6.89, 25.02], [3.52, -3.69, 24.91], [-7.06, -5.89, 26.37], [-0.6, -8.55, 27.49], [-2.16, -7.88, 26.27], [4.11, -3.76, 27.4], [5.98, -5.58, 27.89], [-2.79, -8.02, 29.12], [-3.15, -5.37, 28.89], [2.04, -6.21, 6.79], [0.94, -9.36, 6.79], [0.07, -7.04, 7.78], [2.9, -8.52, 7.78], [-0.0, -10.38, 7.68], [-3.96, -4.21, 8.63], [-2.0, -6.17, 8.63], [2.43, -8.78, 10.11], [0.54, -6.8, 10.11], [-1.54, -5.93, 10.97], [-4.42, -4.46, 10.98], [1.49, -7.79, 11.05], [2.43, -6.8, 11.99], [0.55, -8.79, 11.99], [-0.94, -6.19, 13.31], [-5.02, -4.2, 13.31], [2.98, -7.09, 14.27], [0.0, -8.5, 14.27], [-5.96, -5.2, 14.27], [-6.89, -4.2, 15.23], [0.94, -6.19, 15.23], [-0.55, -8.79, 16.54], [3.53, -6.8, 16.54], [1.49, -5.9, 17.5], [-7.45, -4.49, 17.5], [-1.49, -7.79, 17.5], [-0.55, -6.8, 18.46], [-5.4, -3.59, 18.46], [2.04, -6.19, 19.78], [0.94, -9.4, 19.78], [-0.0, -7.09, 20.73], [2.98, -8.5, 20.73], [0.0, 0.0, 20.73], [-3.91, -4.2, 21.69], [-2.04, -6.19, 21.69], [2.43, -8.79, 23.01], [0.55, -6.8, 23.01], [-1.62, -5.85, 23.82], [-4.5, -4.5, 24.02], [1.52, -7.75, 23.92], [2.52, -6.66, 24.71], [0.66, -8.61, 25.03], [-0.96, -5.83, 25.92], [-4.93, -4.15, 26.31], [3.85, -7.01, 26.48], [1.4, -7.63, 27.54], [-6.03, -4.95, 27.4], [-4.72, -3.26, 29.05], [2.27, -5.46, 29.06], [-2.67, -2.59, 41.21], [-2.68, -5.22, 41.21], [-4.93, -3.89, 41.21], [-4.92, -6.49, 39.66], [-3.43, -3.89, 39.02], [-1.94, -1.3, 38.48], [-4.17, -5.2, 36.79], [-4.17, -2.59, 36.79], [-6.4, -6.49, 36.79], [-1.93, -1.3, 35.09], [-4.91, -6.48, 34.53], [-3.42, -3.9, 33.96], [3.31, -2.57, 32.3], [-5.61, -5.17, 32.2], [-3.39, -6.49, 32.28], [-3.35, -3.91, 30.52], [-6.42, -3.92, 29.9], [-4.8, -6.55, 29.42], [-7.14, -5.19, 41.21], [1.78, -2.62, 41.21], [-0.46, -1.29, 41.21], [-0.45, -3.9, 39.66], [1.04, -1.3, 39.02], [-6.4, -3.9, 38.48], [0.3, -2.6, 36.79], [-8.64, -5.19, 36.79], [-1.93, -3.89, 36.79], [-6.4, -3.89, 35.09], [-0.44, -3.89, 34.53], [1.06, -1.28, 33.97], [-1.18, -5.19, 32.31], [-1.17, -2.61, 32.3], [1.06, -3.9, 32.25], [1.1, -1.25, 30.65], [-2.01, -1.35, 30.08], [-0.29, -3.71, 29.33], [1.8, -5.19, 41.21], [1.78, -7.81, 41.21], [-0.46, -6.49, 41.21], [-0.45, -9.09, 39.66], [1.04, -6.49, 39.02], [2.53, -3.9, 38.48], [0.3, -7.79, 36.79], [0.3, -5.19, 36.79], [-1.93, -9.09, 36.79], [2.53, -3.89, 35.09], [-0.44, -9.09, 34.51], [1.04, -6.51, 33.95], [7.73, -5.21, 32.3], [-1.17, -7.81, 32.23], [1.05, -9.11, 32.21], [1.07, -6.53, 30.54], [-1.83, -6.57, 29.98], [-0.57, -9.36, 29.17], [-2.67, -7.79, 41.21], [6.25, -5.22, 41.21], [4.0, -3.89, 41.21], [4.02, -6.49, 39.66], [5.51, -3.89, 39.02], [-1.94, -6.49, 38.48], [4.77, -5.2, 36.79], [-4.17, -7.79, 36.79], [2.54, -6.49, 36.79], [-1.93, -6.49, 35.09], [4.02, -6.5, 34.54], [5.52, -3.89, 34.0], [3.25, -7.8, 32.26], [3.26, -5.2, 32.34], [5.48, -6.53, 32.31], [5.47, -3.95, 30.72], [2.59, -3.84, 30.05], [3.99, -6.51, 29.49]], "relaxed_positions_A": [[-0.94, -1.01, 6.79], [-2.04, -4.16, 6.79], [-2.9, -1.85, 7.78], [-0.07, -3.32, 7.78], [-2.98, -5.19, 7.68], [2.0, -4.21, 8.63], [3.96, -6.17, 8.63], [-0.55, -3.58, 10.11], [-2.44, -1.61, 10.11], [4.42, -5.93, 10.97], [1.54, -4.46, 10.98], [-1.49, -2.6, 11.05], [-0.55, -1.6, 11.99], [-2.43, -3.59, 11.99], [5.02, -6.19, 13.31], [0.94, -4.2, 13.31], [0.0, -1.89, 14.27], [-2.98, -3.3, 14.27], [0.0, -5.2, 14.27], [-0.94, -4.2, 15.23], [6.89, -6.19, 15.23], [-3.53, -3.59, 16.54], [0.55, -1.6, 16.54], [7.45, -5.9, 17.5], [-1.49, -4.49, 17.5], [-4.47, -2.6, 17.5], [5.4, -6.8, 18.46], [0.55, -3.59, 18.46], [-0.94, -0.99, 19.78], [-2.04, -4.2, 19.78], [-2.98, -1.89, 20.73], [0.0, -3.3, 20.73], [-2.98, -5.2, 20.73], [2.04, -4.2, 21.69], [3.91, -6.19, 21.69], [-0.55, -3.59, 23.01], [-2.43, -1.6, 23.01], [4.14, -5.84, 23.85], [1.48, -4.44, 23.87], [-1.43, -2.53, 23.94], [-0.44, -1.58, 24.86], [-2.31, -3.49, 24.99], [5.29, -5.51, 25.66], [0.44, -3.78, 27.13], [2.6, -2.68, 27.38], [-1.7, -2.89, 27.26], [0.94, -5.27, 26.19], [0.48, -5.88, 28.86], [0.68, -1.61, 28.91], [-3.92, -6.21, 6.79], [3.92, -4.16, 6.79], [3.05, -1.85, 7.78], [-3.05, -8.52, 7.78], [2.98, -5.19, 7.68], [-0.98, -9.4, 8.63], [0.98, -0.97, 8.63], [5.41, -3.58, 10.11], [-5.42, -6.8, 10.11], [-7.5, -5.93, 10.97], [7.49, -4.46, 10.98], [-4.47, -7.79, 11.05], [-3.53, -6.8, 11.99], [3.53, -3.59, 11.99], [-6.89, -6.19, 13.31], [6.89, -4.2, 13.31], [-2.98, -7.09, 14.27], [2.98, -3.3, 14.27], [5.96, -5.2, 14.27], [5.02, -4.2, 15.23], [-5.02, -6.19, 15.23], [2.43, -3.59, 16.54], [-2.43, -6.8, 16.54], [-4.47, -5.9, 17.5], [4.47, -4.49, 17.5], [1.49, -2.6, 17.5], [2.43, -1.6, 18.46], [-2.43, -8.79, 18.46], [-3.91, -6.19, 19.78], [3.91, -4.2, 19.78], [2.98, -1.89, 20.73], [-2.98, -8.5, 20.73], [2.98, -5.2, 20.73], [-0.94, -9.4, 21.69], [0.94, -0.99, 21.69], [5.4, -3.59, 23.01], [-5.4, -6.8, 23.01], [-7.31, -6.03, 24.14], [7.02, -4.66, 24.43], [4.48, -2.59, 23.98], [-3.46, -6.9, 24.96], [3.4, -3.38, 24.96], [-7.3, -5.27, 26.82], [0.11, -8.16, 29.82], [-1.12, -8.18, 26.56], [4.78, -4.14, 27.28], [7.17, -5.37, 27.83], [-2.31, -7.89, 28.9], [-2.39, -5.45, 28.74], [2.04, -6.21, 6.79], [0.94, -9.36, 6.79], [0.07, -7.04, 7.78], [2.9, -8.52, 7.78], [-0.0, -10.38, 7.68], [-3.96, -4.21, 8.63], [-2.0, -6.17, 8.63], [2.43, -8.78, 10.11], [0.54, -6.8, 10.11], [-1.54, -5.93, 10.97], [-4.42, -4.46, 10.98], [1.49, -7.79, 11.05], [2.43, -6.8, 11.99], [0.55, -8.79, 11.99], [-0.94, -6.19, 13.31], [-5.02, -4.2, 13.31], [2.98, -7.09, 14.27], [0.0, -8.5, 14.27], [-5.96, -5.2, 14.27], [-6.89, -4.2, 15.23], [0.94, -6.19, 15.23], [-0.55, -8.79, 16.54], [3.53, -6.8, 16.54], [1.49, -5.9, 17.5], [-7.45, -4.49, 17.5], [-1.49, -7.79, 17.5], [-0.55, -6.8, 18.46], [-5.4, -3.59, 18.46], [2.04, -6.19, 19.78], [0.94, -9.4, 19.78], [0.0, -7.09, 20.73], [2.98, -8.5, 20.73], [0.0, 0.0, 20.73], [-3.91, -4.2, 21.69], [-2.04, -6.19, 21.69], [2.43, -8.79, 23.01], [0.55, -6.8, 23.01], [-1.6, -5.83, 23.95], [-4.41, -4.5, 23.93], [1.3, -7.98, 23.9], [2.14, -7.23, 25.12], [0.25, -9.05, 24.59], [-0.58, -6.09, 26.06], [-4.84, -4.27, 26.16], [4.7, -7.42, 26.12], [2.2, -7.63, 27.41], [-5.57, -5.21, 27.41], [-3.87, -3.36, 28.79], [3.1, -5.71, 28.84], [-1.79, -2.81, 41.05], [-1.8, -5.43, 41.04], [-4.05, -4.11, 41.05], [-4.04, -6.71, 39.5], [-2.55, -4.11, 38.86], [-1.06, -1.52, 38.32], [-3.29, -5.41, 36.62], [-3.29, -2.81, 36.62], [-5.52, -6.71, 36.62], [-1.06, -1.51, 34.93], [-4.03, -6.7, 34.36], [-2.56, -4.11, 33.77], [4.19, -2.81, 32.09], [-4.74, -5.38, 32.05], [-2.53, -6.71, 32.08], [-2.56, -4.06, 30.32], [-5.53, -4.14, 29.71], [-4.05, -6.79, 29.17], [-6.26, -5.41, 41.05], [2.66, -2.84, 41.04], [0.42, -1.51, 41.05], [0.43, -4.11, 39.5], [1.92, -1.51, 38.86], [-5.53, -4.11, 38.32], [1.18, -2.81, 36.62], [-7.76, -5.41, 36.62], [-1.05, -4.11, 36.62], [-5.52, -4.11, 34.93], [0.44, -4.12, 34.37], [1.94, -1.51, 33.82], [-0.32, -5.42, 32.07], [-0.32, -2.83, 32.14], [1.92, -4.13, 32.1], [1.97, -1.52, 30.56], [-1.08, -1.5, 29.93], [0.5, -3.85, 29.23], [2.68, -5.41, 41.05], [2.66, -8.03, 41.04], [0.42, -6.7, 41.05], [0.43, -9.31, 39.5], [1.92, -6.71, 38.86], [3.41, -4.11, 38.32], [1.18, -8.01, 36.62], [1.18, -5.41, 36.62], [-1.05, -9.31, 36.62], [3.41, -4.11, 34.93], [0.43, -9.29, 34.35], [1.9, -6.73, 33.73], [8.63, -5.43, 32.15], [-0.32, -8.03, 32.0], [1.94, -9.34, 32.06], [1.87, -6.81, 30.22], [-1.1, -6.57, 29.67], [0.79, -9.84, 28.64], [-1.79, -8.0, 41.05], [7.13, -5.43, 41.04], [4.88, -4.11, 41.05], [4.9, -6.71, 39.5], [6.39, -4.11, 38.86], [-1.06, -6.71, 38.32], [5.65, -5.41, 36.62], [-3.29, -8.01, 36.62], [3.41, -6.71, 36.62], [-1.06, -6.71, 34.93], [4.9, -6.71, 34.37], [6.4, -4.1, 33.78], [4.13, -7.98, 32.09], [4.15, -5.42, 32.1], [6.36, -6.71, 32.09], [6.38, -4.14, 30.4], [3.37, -4.07, 29.87], [4.92, -6.64, 29.14]], "largest_force_eV_per_A": 0.167}, "notes_on_the_results": {"warnings": ["The Fermi level has reached r²SCAN's own conduction band, whose carriers hold it back, so the barriers are less sure. The edges are read just behind the relaxed atoms.", "The joined cell has rearranged, moving an atom of O in Ag₂SeO₄ by 4.4 Å, and another search could end elsewhere.", "The crystals have begun to react or mix, and the values include that. These atoms have lost at least half of their shortest bonds to their own crystal, and are bonded to the other: 1 Se of Ag₂SeO₄ (from O to Zr), 6 O of Ag₂SeO₄ (from Se to W), 2 Se of Ag₂SeO₄ (from O to W) and 1 O of Ag₂SeO₄ (from Se to Zr).", "Relaxation hadn't settled in the joined cell (0.17 eV/Å)."]}, "run_times": ["structure search with the learned potential PET-MAD and D3 (219 atoms): 821 s on 16 vCPUs (Intel Xeon).", "r²SCAN+rVV10 potentials and edges of a bulk crystal in our DFT code (14 atoms): 7 s on 16 vCPUs (AMD EPYC).", "HSE06 band edges of a bulk crystal in our DFT code (14 atoms): 20 s on 16 vCPUs (AMD EPYC).", "r²SCAN+rVV10 relaxation of a slab in our DFT code, 5 runs (72 to 219 atoms): 145 to 3,999 s each on 16 vCPUs (AMD EPYC, Intel Xeon).", "r²SCAN+rVV10 single point of a slab in our DFT code (219 atoms): 526 s on 60 vCPUs (AMD EPYC).", "r²SCAN+rVV10 single point of a slab in our DFT code, 2 runs (72 to 147 atoms): 143 to 237 s each on 16 vCPUs (AMD EPYC, Intel Xeon)."]}